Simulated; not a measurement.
{"series": "Slip in C16 CuAl2", "what_changes": "the fault or slip", "about": "These values are gathered from the members' own records, and the series may have further members that aren't given here. A pair of members is compared in the methods that have both. The methods disagree on it if two put it in opposite orders, each by more than any stated margin, and it's otherwise too close to tell if one is within that margin. Signs are counted likewise. A percentage is null where the mean size is within the margin. Agreement between methods doesn't show that they're right.", "quantities": [{"quantity": "the highest energy on the straight path, in mJ/m²", "methods_and_checks": ["r²SCAN relaxed a member in the DFT code, with plane waves and PAW, and any other functional is a single point on that structure, scaled to its own volume but for HSE06 and TASK. The energy of slip hasn't been checked against measurements."], "members": [{"member": "slip by 1/2[1 -1 1] on (0 1 1)", "r2SCAN": 944.0, "PBEsol": 957.0, "RPBE": 792.0, "LDA": 988.0}, {"member": "slip by 1/2[1 -1 1] on (1 1 0)", "r2SCAN": 1080.0, "PBEsol": 1152.0, "RPBE": 953.0, "LDA": 1191.0}, {"member": "slip by 1/2[1 -1 1] on (1 2 1)", "r2SCAN": 1047.0, "PBEsol": 1018.0, "RPBE": 872.0, "LDA": 1054.0}, {"member": "slip by [0 0 1] on (1 1 0)", "r2SCAN": 649.0, "PBEsol": 755.0, "RPBE": 621.0, "LDA": 766.0}], "agreement": {"margin": 5.0, "all methods": {"on_each_member's_sign": {"agree": 4, "disagree": 0}, "on_each_pair's_order": {"agree": 6, "disagree": 0}}, "PBEsol against r2SCAN": {"on_each_member's_sign": {"agree": 4, "disagree": 0}, "on_each_pair's_order": {"agree": 6, "disagree": 0}, "mean_difference": 40.5, "mean_absolute_difference_as_percent_of_the_mean_size": 5.9, "mean_absolute_difference_in_changes_between_members_as_percent_of_their_mean_size": 33.2}, "RPBE against r2SCAN": {"on_each_member's_sign": {"agree": 4, "disagree": 0}, "on_each_pair's_order": {"agree": 6, "disagree": 0}, "mean_difference": -120.0, "mean_absolute_difference_as_percent_of_the_mean_size": 13.0, "mean_absolute_difference_in_changes_between_members_as_percent_of_their_mean_size": 33.4}, "LDA against r2SCAN": {"on_each_member's_sign": {"agree": 4, "disagree": 0}, "on_each_pair's_order": {"agree": 6, "disagree": 0}, "mean_difference": 69.8, "mean_absolute_difference_as_percent_of_the_mean_size": 7.5, "mean_absolute_difference_in_changes_between_members_as_percent_of_their_mean_size": 28.4}}}]}